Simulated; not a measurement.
{"property": "nucleation of a metal on a surface: a small cluster, flat against heaped", "metal": "Zn", "atoms": 2, "substrate": "θ-TaN(0001), with a full layer of NH in the places of the next N", "series": ["Zn clusters on θ-TaN(0001), with a full layer of NH in the places of the next N, by the number of atoms", "Clusters of 2 atoms on θ-TaN(0001), with a full layer of NH in the places of the next N, by the metal", "Clusters of 2 Zn atoms, by the substrate"], "slab": "The slab was cut from the bulk crystal, with 7 atomic layers, and Ta outermost on both sides before its top was covered. The lowest 3 are held at the bulk's places. Its cell has 108 atoms. θ-TaN has the structure of WC, and isn't the usual hexagonal phase, ε. Barrier films are mostly cubic or amorphous. The full, ordered layer is an idealised ending.", "method": "Plane-wave PAW DFT, with a dipole correction, a 3×3 k-mesh and 0.15 eV of Gaussian smearing, from which the energies are extrapolated to none. PBEsol (cutoff 510 eV) chose the structures. r²SCAN+rVV10 (510 eV) and RPBE (510 eV) relaxed those again wherever they give a value, with no wider search. All are on r²SCAN+rVV10's lattice. In the DFT code each final energy had a search for lower electronic states with collinear spins, which doesn't try every magnetic order. There is no spin–orbit, zero-point or thermal term, and no vibrations were calculated. The free atom is in each method's lowest state, which needn't be the real atom's.", "search": "The learned potentials PET-MAD-S v1.6.0 and PET-OMat-S v1.0.0 (with D3) and a third one relaxed 350 random, grown and altered starts, and any that split or came within 4.3 Å of its periodic image was dropped. PBEsol at 450 eV on a 2×2 k-mesh shifted off Γ began to relax 9 of their low structures, and went on with 5, of which 3 had the full settings. A potential also chose some of the relaxations' steps, but every structure here ends on DFT's own forces (at most 0.06 eV/Å, or 0.08 in the other relaxed methods).", "definitions": "A cluster is heaped if an atom sits on top of others, or stands over 1.2 Å above one and clearly further from the slab, so an upright one counts. Any other is called flat, and can be tilted, puckered or even three-dimensional. Either may be a saddle. One under which a bond of the slab has parted counts apart, as reacted. Reactions, alloying and defects weren't searched for. But for their difference, the energies are of the lower of flat and heaped, and a positive binding is a gain.", "known_errors": "This method missed our own marks against measurements. In r²SCAN+rVV10, dimers' binding on metals had a median error of 47% (0.09 eV; always guessing the measured median gives 34%), too strong in 6 of 14, with the right sign in 10 of 11 changes over 0.1 eV. Lone atoms' binding, nearly all on metals, had a median error of 26% (0.53 eV; always guessing the measured median gives 15%), too strong in 21 of 26, with the right sign in 48 of 62 changes over 0.1 eV. Whether the flat cluster of six is the lower gave the observed wetting in 50 of 59 pairs, and wrongly said 'wets' in 9 and 'does not wet' in 0, while guessing that metals alone are wetted gets 50. No nitride, silica or passivated face was among these. A search of twice the effort from another seed, on 25 random pairs of this sort, ended over 0.1 eV lower for 8 of 129 structures and as much higher for 1 (by at most 1.2 eV, or 11% of that one's binding against free atoms). It found 6 forms that the first hadn't, and missed 3. With a denser mesh (and a metal one layer thicker) or a wider sheet, the binding per atom of 12 clusters of four against free atoms moved by at most 0.09 eV (2%). Heaped less flat moved by at most 0.11 eV (10% of its mean size), but for one case whose new search missed the lowest heap, by 2.0 eV.", "doubts": ["Some of these results are doubtful; see the notes after them."], "energies_eV": {"binding per atom, against lone adatoms": {"PBEsol": 0.08, "r²SCAN+rVV10": 0.07}, "binding of the last atom, against a lone adatom": {"PBEsol": 0.16, "r²SCAN+rVV10": 0.14}, "energy per atom over the bulk metal": {"PBEsol": 1.38, "r²SCAN+rVV10": 1.41}, "binding per atom, against free atoms": {"PBEsol": 0.21, "r²SCAN+rVV10": 0.27}}, "agreement_on_the_sign": {"binding per atom, against lone adatoms": "all 2 methods agree"}, "changes_of_form": ["In RPBE the flat cluster fell apart."], "forms_not_found": {"heaped": "Of the heaped structures that PBEsol followed, 2 became flat."}, "structures_in_PBEsol": {"surface_cell_ang": [[10.15, 0.0], [-5.07, 8.79]], "flat": {"shape": "a line", "raised_atoms": 0, "distances_between_neighbours_ang": [2.84], "each_atom's_nearest_in_the_slab_ang": ["H 2.51, H 2.53, H 2.56", "H 2.52, H 2.53, H 2.55"], "heights_over_the_clean_slab's_highest_atom_but_H_ang": [2.89, 2.89], "largest_move_of_a_slab_atom_but_H_ang": 0.01, "bader_charge_e": 0.04, "atoms'_Hirshfeld_moments_muB": [0.0, 0.0], "moment_of_the_cell_muB": 0.0, "work_function_eV": 3.38, "binding_within_the_cluster_lifted_off_and_frozen_eV": 0.13, "binding_of_that_frozen_cluster_to_the_slab_eV": 0.28, "distance_to_its_periodic_image_ang": 7.8, "atoms_from_its_middle_ang": ["Zn 0.00 1.42 0.00", "Zn 0.00 -1.42 0.00"], "nearest_slab_atoms_ang": ["H 0.90 0.00 -1.87", "H -1.71 -1.48 -1.86", "H -1.71 1.49 -1.86", "H 0.85 -2.94 -1.87", "H 0.85 2.95 -1.87", "N 0.86 0.01 -2.89", "N -1.70 -1.46 -2.89", "N -1.70 1.48 -2.89", "N 0.85 -2.93 -2.89", "N 0.85 2.94 -2.89"]}}, "lone_adatom": {"binding_against_the_free_atom_eV": {"PBEsol": 0.13, "r²SCAN+rVV10": 0.2, "RPBE": 0.0}, "in_PBEsol": {"each_atom's_nearest_in_the_slab_ang": ["H 2.53, H 2.56, H 2.56"], "heights_over_the_clean_slab's_highest_atom_but_H_ang": [2.91], "largest_move_of_a_slab_atom_but_H_ang": 0.01, "bader_charge_e": 0.02, "atoms'_Hirshfeld_moments_muB": [0.0], "moment_of_the_cell_muB": 0.0, "work_function_eV": 3.15}}, "free_atom's_unpaired_electrons": {"PBEsol": 0.0, "r²SCAN+rVV10": 0.0, "RPBE": 0.0}, "bulk_metal_cohesive_energy_eV": {"PBEsol": 1.58, "r²SCAN+rVV10": 1.69, "RPBE": 0.74}, "clean_slab_in_PBEsol": {"work_function_eV": 2.85}, "notes_on_the_results": {"doubts": ["The lone adatom is only metastable. A separate search found one that stretches or opens a bond of the surface, and is more strongly bound by 0.60 eV in r²SCAN+rVV10 (75% of its binding).", "The program questioned the state or energy of the flat cluster in r²SCAN+rVV10 (lower_energy_magnetic_state, unconfirmed_state) and the clean slab in r²SCAN+rVV10 (lower_energy_magnetic_state).", "The clean slab is magnetic in r²SCAN+rVV10, which may be an artefact, and the energies there include whatever of that magnetism the metal quenches."]}, "run_times": ["relaxations with a learned potential, and not DFT, 4 runs (109 to 110 atoms): 1 to 10 s each on one shared H100.", "search for a cluster's structures on the learned potential PET-MAD-S v1.6.0, 2 runs (109 to 110 atoms): 133 to 439 s each on 8 vCPUs (AMD EPYC, Intel Xeon).", "search for a cluster's structures on the learned potential PET-OMat-S v1.0.0, 2 runs (109 to 110 atoms): 68 to 207 s each on 8 vCPUs (Intel Xeon).", "PBEsol points of a first look at a cluster (first steps chosen on PET-MAD-S v1.6.0, corrected to them), in the DFT code, 8 runs (109 to 110 atoms): 18 to 20 s each on one H100.", "PBEsol points of a first look at a cluster (first steps chosen on PET-OMat-S v1.0.0, corrected to them), in the DFT code, 8 runs (109 to 110 atoms): 15 to 19 s each on one H100.", "PBEsol points that relax a cluster, with the search for lower states (first steps chosen on PET-OMat-S v1.0.0, corrected to them), in the DFT code, 2 runs (109 to 110 atoms): 47 to 59 s each on one H100.", "PBEsol points that relax a cluster, with the search for lower states (first steps chosen on PET-MAD-S v1.6.0, corrected to them), in the DFT code, 2 runs (110 atoms): 68 to 69 s each on one H100.", "r²SCAN+rVV10 points that relax a cluster, with the search for lower states (first steps chosen on PET-OMat-S v1.0.0, corrected to them), in the DFT code, 2 runs (109 to 110 atoms): 155 to 214 s each on one H100.", "RPBE points that relax a cluster, with the search for lower states (first steps chosen on PET-OMat-S v1.0.0, corrected to them), in the DFT code, 2 runs (109 to 110 atoms): 66 to 77 s each on one H100.", "PBEsol single points of a cluster lifted off its slab, with the search for lower states, in the DFT code (2 atoms): 8 s on one H100.", "r²SCAN+rVV10 relaxation of a clean slab (108 atoms): 5,467 s on 16 vCPUs (AMD EPYC).", "PBEsol relaxation of a clean slab, 2 runs (108 atoms): 94 to 536 s each on 16 vCPUs (AMD EPYC).", "test of whether clusters break a slab's bonds, on the learned potential PET-MAD-S v1.6.0 (112 atoms): 130 s on 4 vCPUs (AMD EPYC).", "test of whether clusters break a slab's bonds, on the learned potential PET-OMat-S v1.0.0 (112 atoms): 142 s on 4 vCPUs (AMD EPYC).", "drawing of a cluster's random starts, 14 runs (109 to 114 atoms): 2 to 4 s each on 4 vCPUs (AMD EPYC, Intel Xeon).", "PBEsol points of a first look at a cluster, in the DFT code (109 atoms): 11 s on one H100.", "PBEsol points that relax a cluster, with the search for lower states, in the DFT code (109 atoms): 34 s on one H100.", "RPBE relaxation of a clean slab, 2 runs (108 atoms): 120 to 1,288 s each on 16 vCPUs (AMD EPYC).", "PBEsol single point of a clean slab, with the search for lower states, in the DFT code (108 atoms): 505 s on 16 vCPUs (AMD EPYC).", "PBEsol states of a free atom in the DFT code (1 atoms): 13 s on 8 vCPUs (AMD EPYC).", "PBEsol relaxation of a bulk metal in the DFT code (2 atoms): 9 s on 8 vCPUs (AMD EPYC).", "r²SCAN+rVV10 single point of a clean slab, with the search for lower states, in the DFT code (108 atoms): 3,111 s on 16 vCPUs (AMD EPYC).", "r²SCAN+rVV10 states of a free atom in the DFT code (1 atoms): 29 s on 8 vCPUs (AMD EPYC).", "r²SCAN+rVV10 relaxation of a bulk metal in the DFT code (2 atoms): 12 s on 8 vCPUs (AMD EPYC).", "RPBE single point of a clean slab, with the search for lower states, in the DFT code (108 atoms): 939 s on 16 vCPUs (AMD EPYC).", "RPBE states of a free atom in the DFT code (1 atoms): 15 s on 8 vCPUs (AMD EPYC).", "RPBE relaxation of a bulk metal in the DFT code (2 atoms): 10 s on 8 vCPUs (AMD EPYC)."]}